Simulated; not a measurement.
{"formula": "Na6BeS4", "space_group": "P6_3mc", "property": "effective masses", "method": {"name": "r²SCAN without spin–orbit coupling or phonons, as the bare bands' conductivity masses, averaged over each edge's carriers at 300 K", "program": "The DFT code and BoltzTraP2 26.3.1", "known_error": "In our tests against HSE06 with spin–orbit coupling, r²SCAN's mean masses were 8% off for the electrons of 12 semiconductors and 13% off for the holes of nine, which were mostly too light."}, "notes": ["A carrier's mass is the harmonic mean over directions.", "The distance to the next band is the least at one k-point, among the states within 0.1 eV of the edge.", "The remaining notes are on the crystal's structure and ground state.", "The gap in r²SCAN is typically 20 to 30% too narrow, by our tests."], "structure": {"cell": {"a": 8.688, "c": 6.775}, "sites": [["Na", "6c", 0.147, 0.853, 0], ["Na", "6c", 0.4718, 0.5282, 0.3176], ["Be", "2b", "1/3", "2/3", 0.7082], ["S", "2b", "1/3", "2/3", 0.0288], ["S", "6c", 0.1956, 0.8044, 0.6052]], "relaxed_in": "r²SCAN", "starting_structure": "a guess, made by putting other elements into another crystal's structure, and relaxing or resizing it with learned potentials"}, "values": {"electron_mass_mₑ": 0.41, "electron_masses_by_direction_mₑ": {"in the ab plane": 0.37, "along c": 0.54}, "electron_density_of_states_mass_mₑ": 0.4, "effective_density_of_conduction_states_at_300_K_per_cm3": 6.4e+18, "conduction_bottom_at": "Γ", "distance_to_the_next_conduction_band_eV": 1.25, "hole_mass_mₑ": 1.5, "hole_masses_by_direction_mₑ": {"in the ab plane": 4.2, "along c": 0.66}, "hole_density_of_states_mass_mₑ": 2.1, "effective_density_of_valence_states_at_300_K_per_cm3": 7.4e+19, "valence_top_at": "Γ", "distance_to_the_next_valence_band_eV": 0.05}, "ground_state": {"method": "r²SCAN", "program": "dft", "energy_above_hull_meV_per_atom": 5, "magnetic_order": "none"}, "run_times": {"this_property": ["r²SCAN single point with band energies, 5 runs (22 atoms, 36 k-points): from 10 s (bands at 20 k-points) to 64 s (bands at 320 k-points) on 16 vCPUs (Intel Xeon), summing to 2.6 min.", "r²SCAN single point with band energies (22 atoms, 36 k-points, bands at 3 k-points): 26 s on 4 vCPUs (Intel Xeon).", "BoltzTraP2, band interpolation and Boltzmann transport (22 atoms, 9 bands, 195 irreducible k-points): 12 s on 4 vCPUs (Intel Xeon).", "Together these used 45 vCPU-minutes."]}}